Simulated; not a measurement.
{"material": "P6₃/mmc Ti₂AlC(0001) on F-43m SiGe(110)", "family": "metals on semiconductors and insulators", "design": {"substrate": "SiGe", "film": "Ti2AlC", "fit": 1}, "method": "One abrupt interface between two stoichiometric slabs in vacuum, at 0 K, with the film strained to the substrate. Each crystal was relaxed beforehand in r²SCAN+rVV10 in VASP. The learned potential PET-MAD ranked its faces and endings, and with D3 chose the arrangement, and but for a ferromagnet set the film's thinning and inner displacements and each slab's far face, which DFT holds as they are. r²SCAN+rVV10 in our DFT code (PAW, 480 eV, dipole correction) relaxed up to 6 Å on each side of the interface, and the same atoms of each slab alone, for up to three pairs of endings. The values are those of the pair with the highest work of separation less what its two cuts cost in the potential. Band edges are those of the unstrained bulk crystals in HSE06, plus any spin–orbit shift from r²SCAN in VASP, lined up by the atoms' potentials in each slab's middle, and followed to the interface along any field there.", "check_against_measurements": {"summary": "The barriers were compared with published measurements on 249 pairs, whatever face was measured and with a pair's two barriers related by its measured gap, and were 0.45 eV off for electrons and 0.53 for holes (root mean square), with the largest misses on wide gaps. Their differences between two substrates under one metal beat predicting none, though for electrons only narrowly without the gaps of over 5 eV, but those between two metals on one substrate didn't: they were 0.44 eV off against 0.38, though 70% of those measured at 0.2 eV or more had the right sign. The works were compared with those of 62 pairs, mostly from liquid drops on ceramics or glass and then raised by 28% (the median by which the solid metals' calculated surface energies exceed their liquids' measured surface tensions), and were 0.76 J/m² too high on average, most of all on nitrides, SiC and diamond, and their differences were worse than predicting none (1.04 against 0.54 J/m²). The dipole is unchecked. Where two metals' barriers were calculated to differ by 0.65 eV or more, the measured difference was typically a third of that, so a ranking of metals is the calculation's, and may not hold in real contacts. The 25 electron barriers that were calculated at 0.6 eV or less, with 1.5 eV or more for holes, were 0.5 eV too low on average. About a fifth of the library was added after this comparison: most of its magnets, ordered alloys and semimetals, every crystal of over 24 atoms, and those with Pr, Nd or a noble gas. Eleven electron barriers with those metals, seven of them Cr's, were then 0.77 eV off, or 0.43 without Cr on BN, which was 2.2 eV too low. Three more were stopped unfinished.", "properties": {"electron barrier": {"bar": "missed, with an error in a change of substrate of 0.63 eV, against a bar of 0.40 and 1.31 for predicting no change", "least_change_taken_as_resolved": "0.65 eV"}, "hole barrier": {"bar": "missed, with an error in a change of substrate of 0.80 eV, against a bar of 0.40 and 1.71 for predicting no change", "least_change_taken_as_resolved": "0.8 eV"}}, "failed": {"a barrier's change between two metals on one substrate": "an error of 0.44 eV, against a bar of 0.40 and 0.38 for predicting no change", "work of separation": "an error in a change of 1.04 J/m², against a bar of 0.45 and 0.54 for predicting no change"}}, "known_limit": "Against measurements of liquid metals on crystals with a gap, this method's works of separation did worse than predicting no change. They are those of ideal, clean faces, and can be many times the measured ones, above all on diamond, SiC and nitrides. Our DFT code often warns that a k-mesh, which is shifted off Γ, lacks the crystal's symmetry. For 107 bulk crystals with that warning, the HSE06 gaps were within 0.1 eV of VASP's. Its effect on the slabs is untested. A slab of diamond, Si, Ge or a Si–Ge alloy has its far face, away from the interface, capped with hydrogen, which the counts of atoms include.", "warnings": ["Nothing tests whether the two crystals would react, or whether this interface could be grown. Other faces, endings or oxygen contents can give very different values."], "caution": "Some of these results are doubtful; see the notes after them.", "substrate": {"formula": "SiGe", "space_group": "F-43m", "lattice_lengths_A": [5.53, 5.53, 5.53], "face": "(110)", "cells_in_the_ending": 1, "outer_planes_before_relaxing": "SiGe, SiGe at 2.0 Å", "hse06_gap_eV": 1.01, "spin_orbit_coupling_included": true, "bare_ionisation_energy_eV": 5.2, "bare_electron_affinity_eV": 4.2}, "film": {"formula": "Ti2AlC", "space_group": "P6_3/mmc", "lattice_lengths_A": [3.052, 3.052, 13.682], "face": "(0001)", "cells_in_the_ending": 1, "outer_planes_before_relaxing": "Ti, C at 1.1 Å, Ti at 2.3 Å", "bare_work_function_eV": 4.81}, "fit": "8 cells of Ti₂AlC(0001) on 3 of SiGe(110), with [1-100] along [001], in 64.9 Å² and 142 atoms; the film is strained by +4.6% and −3.9% in the plane and +0.0% along its normal", "values": {"electron_barrier_eV": 0.66, "hole_barrier_eV": 0.35, "work_of_separation_J_per_m2": 3.95, "shortest_distance_across_A": 2.46, "interface_dipole_eV": -0.04}, "standard_errors": {}, "definitions": {"electron_barrier_eV": "The substrate's conduction edge less the Fermi level.", "hole_barrier_eV": "The Fermi level less the substrate's valence edge.", "work_of_separation_J_per_m2": "The energy to part the interface into two relaxed slabs, with the film still strained.", "shortest_distance_across_A": "The shortest distance between an atom of the substrate and one of the film.", "interface_dipole_eV": "How far joining raises the film's levels against the substrate's, from where a common vacuum level puts them."}, "search": ["the learned potential PET-MAD, with D3's dispersion, relaxed 32 placings of 2 pairs of endings, and has a work of separation of 4.07 J/m² for this one", "SiGe ends, before relaxing and in one cell of its face, in SiGe, SiGe at 2.0 Å", "Ti₂AlC ends, before relaxing and in one cell of its face, in Ti, C at 1.1 Å, Ti at 2.3 Å"], "other_endings": [], "bonding": "shortest distance across 2.46 Å (Ti–Si, the film's atom first); contacts within 1.17 times their covalent radii and 0.7 Å of both atoms' shortest: Ti–Si 12.3 per nm² at 2.46–2.99 Å, Ti–Ge 13.9 per nm² at 2.51–3.13 Å", "structure": {"cell_A": [[0.0, 5.53, 0.0], [-11.732, 0.0, 0.0], [0.0, 0.0, 50.4]], "symbols": "Ge Si Ge Si Ge Si Ge Si Ge Si Ge Si Ge Si Ge Si Ge Si Ge Si Ge Si Ge Si H H Ge Si Ge Si Ge Si Ge Si Ge Si Ge Si Ge Si Ge Si Ge Si Ge Si Ge Si Ge Si H H Ge Si Ge Si Ge Si Ge Si Ge Si Ge Si Ge Si Ge Si Ge Si Ge Si Ge Si Ge Si H H Al Ti C Ti Al Ti C Ti Al Ti C Ti Al Ti C Ti Al Ti C Ti Al Ti C Ti Al Ti C Ti Al Ti C Ti Al Ti C Ti Al Ti C Ti Al Ti C Ti Al Ti C Ti Al Ti C Ti Al Ti C Ti Al Ti C Ti Al Ti C Ti", "substrate_atoms": 78, "positions_from_the_learned_potential_A": [[-5.86, 2.75, 8.33], [-3.9, 1.4, 8.31], [-7.81, 0.0, 10.25], [-5.86, 4.15, 10.25], [-5.86, 2.77, 12.2], [-7.82, 1.38, 12.2], [-7.82, 0.0, 14.16], [-5.87, 4.15, 14.16], [-5.87, 2.77, 16.11], [-7.82, 1.38, 16.11], [-7.82, 5.53, 18.07], [-5.87, 4.15, 18.07], [-5.87, 2.77, 20.02], [-7.82, 1.38, 20.02], [-7.82, 0.0, 21.98], [-5.87, 4.15, 21.98], [-5.87, 2.77, 23.93], [-7.82, 1.38, 23.93], [-7.83, 0.01, 25.91], [-5.88, 4.15, 25.89], [-5.86, 2.68, 27.78], [-7.84, 1.33, 27.93], [-7.85, 0.06, 29.95], [-5.7, 3.67, 29.89], [-5.86, 3.64, 7.08], [-3.9, 0.52, 7.11], [-1.95, 2.75, 8.33], [-11.72, 1.4, 8.31], [-3.9, 0.0, 10.25], [-1.95, 4.15, 10.25], [-1.95, 2.77, 12.2], [-3.91, 1.38, 12.2], [-3.91, 0.0, 14.16], [-1.96, 4.15, 14.16], [-1.96, 2.77, 16.11], [-3.91, 1.38, 16.11], [-3.91, 5.53, 18.07], [-1.96, 4.15, 18.07], [-1.96, 2.77, 20.02], [-3.91, 1.38, 20.02], [-3.91, 0.0, 21.98], [-1.96, 4.15, 21.98], [-1.96, 2.77, 23.93], [-3.91, 1.38, 23.93], [-3.91, 5.51, 25.87], [-1.97, 4.15, 25.88], [-1.97, 2.81, 27.87], [-3.89, 1.35, 27.83], [-3.96, 0.19, 29.89], [-1.86, 4.11, 29.9], [-1.95, 3.64, 7.08], [-11.72, 0.52, 7.11], [-9.77, 2.75, 8.33], [-7.81, 1.4, 8.31], [-11.72, 0.0, 10.25], [-9.77, 4.15, 10.25], [-9.77, 2.77, 12.2], [-11.73, 1.38, 12.2], [0.0, 0.0, 14.16], [-9.78, 4.15, 14.16], [-9.78, 2.77, 16.11], [0.0, 1.38, 16.11], [0.0, 5.53, 18.07], [-9.78, 4.15, 18.07], [-9.78, 2.77, 20.02], [0.0, 1.38, 20.02], [0.0, 0.0, 21.98], [-9.78, 4.15, 21.98], [-9.78, 2.77, 23.93], [0.0, 1.38, 23.93], [-0.0, 5.51, 25.86], [-9.76, 4.15, 25.89], [-9.78, 2.79, 27.87], [-0.02, 1.46, 27.73], [-0.03, 0.38, 29.77], [-10.0, 4.04, 29.92], [-9.77, 3.64, 7.08], [-7.81, 0.52, 7.11], [-0.16, 1.01, 43.32], [-1.63, 1.97, 41.09], [-0.16, 2.9, 39.93], [-0.16, 1.06, 38.79], [-1.63, 2.01, 36.54], [-0.16, 1.05, 34.24], [-0.16, 2.86, 33.07], [-1.63, 1.98, 31.92], [-3.09, 1.01, 43.32], [-4.56, 1.97, 41.09], [-3.09, 2.9, 39.93], [-3.09, 1.06, 38.79], [-4.56, 2.01, 36.54], [-3.07, 1.06, 34.27], [-3.1, 2.86, 33.11], [-4.6, 1.97, 31.99], [-1.62, 3.77, 43.32], [-3.09, 4.74, 41.09], [-1.63, 0.13, 39.93], [-1.63, 3.83, 38.79], [-3.09, 4.77, 36.54], [-1.61, 3.8, 34.25], [-1.62, 0.12, 33.08], [-3.12, 4.7, 32.05], [-6.02, 1.01, 43.32], [-7.49, 1.97, 41.09], [-6.03, 2.9, 39.93], [-6.03, 1.06, 38.79], [-7.49, 2.01, 36.54], [-6.01, 1.08, 34.31], [-6.03, 2.91, 33.17], [-7.47, 1.96, 32.01], [-4.56, 3.77, 43.32], [-6.03, 4.74, 41.09], [-4.56, 0.13, 39.93], [-4.56, 3.83, 38.79], [-6.03, 4.77, 36.54], [-4.55, 3.82, 34.29], [-4.56, 0.14, 33.18], [-6.04, 4.8, 32.01], [-8.96, 1.01, 43.32], [-10.43, 1.97, 41.09], [-8.96, 2.9, 39.93], [-8.96, 1.06, 38.79], [-10.43, 2.01, 36.54], [-8.98, 1.07, 34.3], [-8.95, 2.88, 33.14], [-10.4, 1.99, 31.94], [-7.49, 3.77, 43.32], [-8.96, 4.74, 41.09], [-7.49, 0.13, 39.93], [-7.49, 3.83, 38.79], [-8.96, 4.77, 36.54], [-7.49, 3.82, 34.31], [-7.49, 0.15, 33.22], [-8.93, 4.73, 32.1], [-10.42, 3.77, 43.32], [-0.16, 4.74, 41.09], [-10.43, 0.13, 39.93], [-10.43, 3.83, 38.79], [-0.16, 4.77, 36.54], [-10.44, 3.81, 34.27], [-10.43, 0.14, 33.11], [-0.14, 4.68, 31.94]], "relaxed_positions_A": [[-5.86, 2.75, 8.33], [-3.9, 1.4, 8.31], [-7.81, 0.0, 10.25], [-5.86, 4.15, 10.25], [-5.86, 2.77, 12.2], [-7.82, 1.38, 12.2], [-7.82, 0.0, 14.16], [-5.87, 4.15, 14.16], [-5.87, 2.77, 16.11], [-7.82, 1.38, 16.11], [-7.82, 5.53, 18.07], [-5.87, 4.15, 18.07], [-5.87, 2.77, 20.02], [-7.82, 1.38, 20.02], [-7.82, 0.0, 21.98], [-5.87, 4.15, 21.98], [-5.87, 2.77, 23.93], [-7.82, 1.38, 23.93], [-7.82, 0.03, 25.93], [-5.87, 4.15, 25.91], [-5.82, 2.71, 27.83], [-7.84, 1.38, 27.94], [-7.97, 0.16, 30.0], [-5.39, 3.46, 30.04], [-5.86, 3.64, 7.08], [-3.9, 0.52, 7.11], [-1.95, 2.75, 8.33], [-11.72, 1.4, 8.31], [-3.9, 0.0, 10.25], [-1.95, 4.15, 10.25], [-1.95, 2.77, 12.2], [-3.91, 1.38, 12.2], [-3.91, 0.0, 14.16], [-1.96, 4.15, 14.16], [-1.96, 2.77, 16.11], [-3.91, 1.38, 16.11], [-3.91, 5.53, 18.07], [-1.96, 4.15, 18.07], [-1.96, 2.77, 20.02], [-3.91, 1.38, 20.02], [-3.91, 0.0, 21.98], [-1.96, 4.15, 21.98], [-1.96, 2.77, 23.93], [-3.91, 1.38, 23.93], [-3.9, 5.5, 25.85], [-1.96, 4.14, 25.87], [-1.98, 2.8, 27.84], [-3.89, 1.33, 27.79], [-3.98, 0.25, 29.92], [-1.88, 4.09, 29.88], [-1.95, 3.64, 7.08], [-11.72, 0.52, 7.11], [-9.77, 2.75, 8.33], [-7.81, 1.4, 8.31], [-11.72, 0.0, 10.25], [-9.77, 4.15, 10.25], [-9.77, 2.77, 12.2], [-11.73, 1.38, 12.2], [0.0, 0.0, 14.16], [-9.78, 4.15, 14.16], [-9.78, 2.77, 16.11], [0.0, 1.38, 16.11], [0.0, 5.53, 18.07], [-9.78, 4.15, 18.07], [-9.78, 2.77, 20.02], [0.0, 1.38, 20.02], [0.0, 0.0, 21.98], [-9.78, 4.15, 21.98], [-9.78, 2.77, 23.93], [0.0, 1.38, 23.93], [-0.0, 5.52, 25.86], [-9.76, 4.17, 25.89], [-9.79, 2.81, 27.86], [-0.01, 1.45, 27.73], [-0.1, 0.35, 29.78], [-10.05, 4.04, 29.92], [-9.77, 3.64, 7.08], [-7.81, 0.52, 7.11], [-0.16, 0.98, 43.34], [-1.63, 1.94, 41.1], [-0.17, 2.87, 39.94], [-0.17, 1.03, 38.8], [-1.64, 1.98, 36.55], [-0.18, 0.98, 34.23], [-0.17, 2.79, 33.06], [-1.64, 1.91, 31.91], [-3.1, 0.98, 43.34], [-4.57, 1.94, 41.1], [-3.1, 2.87, 39.94], [-3.1, 1.03, 38.8], [-4.57, 1.98, 36.55], [-3.07, 0.98, 34.27], [-3.1, 2.8, 33.12], [-4.6, 1.9, 32.02], [-1.63, 3.74, 43.34], [-3.1, 4.71, 41.1], [-1.63, 0.1, 39.94], [-1.63, 3.79, 38.8], [-3.1, 4.74, 36.55], [-1.62, 3.75, 34.25], [-1.64, 0.05, 33.07], [-3.16, 4.62, 32.02], [-6.03, 0.98, 43.34], [-7.5, 1.94, 41.1], [-6.03, 2.87, 39.94], [-6.03, 1.03, 38.8], [-7.5, 1.98, 36.55], [-6.02, 1.01, 34.33], [-6.04, 2.86, 33.19], [-7.48, 1.91, 32.03], [-4.56, 3.74, 43.34], [-6.03, 4.71, 41.1], [-4.57, 0.1, 39.94], [-4.57, 3.79, 38.8], [-6.03, 4.74, 36.55], [-4.56, 3.75, 34.31], [-4.57, 0.07, 33.2], [-6.06, 4.75, 32.03], [-8.96, 0.98, 43.34], [-10.43, 1.94, 41.1], [-8.97, 2.87, 39.94], [-8.97, 1.03, 38.8], [-10.43, 1.98, 36.55], [-9.0, 1.01, 34.3], [-8.96, 2.82, 33.13], [-10.4, 1.92, 31.92], [-7.5, 3.74, 43.34], [-8.97, 4.71, 41.1], [-7.5, 0.1, 39.94], [-7.5, 3.79, 38.8], [-8.97, 4.74, 36.55], [-7.51, 3.77, 34.32], [-7.5, 0.11, 33.23], [-8.93, 4.68, 32.09], [-10.43, 3.74, 43.34], [-0.17, 4.71, 41.1], [-10.43, 0.1, 39.94], [-10.43, 3.79, 38.8], [-0.17, 4.74, 36.55], [-10.45, 3.74, 34.27], [-10.44, 0.06, 33.1], [-0.16, 4.62, 31.94]], "largest_force_eV_per_A": 0.061}, "notes_on_the_results": {"warnings": ["Alone, the slab of SiGe has states deep in its gap, as a face that isn't fully reconstructed does. Its bare levels, the dipole and the work may therefore be far from a real surface's."]}, "run_times": ["structure search with the learned potential PET-MAD and D3 (142 atoms): 240 s on 16 vCPUs (AMD EPYC).", "r²SCAN+rVV10 potentials and edges of a bulk crystal in our DFT code (2 atoms): 3 s on 16 vCPUs (AMD EPYC).", "HSE06 band edges of a bulk crystal in our DFT code (2 atoms): 4 s on 16 vCPUs (AMD EPYC).", "r²SCAN+rVV10 relaxation of a slab in our DFT code, 3 runs (64 to 142 atoms): 54 to 762 s each on 16 vCPUs (AMD EPYC, Intel Xeon).", "r²SCAN+rVV10 single point of a slab in our DFT code (142 atoms): 152 s on 60 vCPUs (AMD EPYC).", "r²SCAN+rVV10 single point of a slab in our DFT code, 2 runs (64 to 78 atoms): 48 to 81 s each on 16 vCPUs (AMD EPYC)."]}